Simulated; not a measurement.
{"formula": "KYGe2O6", "space_group": "C2/c", "property": "effective masses", "method": {"name": "r²SCAN without spin–orbit coupling or phonons, as the bare bands' conductivity masses, averaged over each edge's carriers at 300 K", "program": "The DFT code and BoltzTraP2 26.3.1", "known_error": "We have no test on bands as narrow as its holes', whose masses depend strongly on the functional, and whose real carriers often hop as small polarons, while in our tests the electrons' masses of 12 semiconductors were 8% off HSE06's."}, "notes": ["A carrier's mass is the harmonic mean over directions.", "The distance to the next band is the least at one k-point, among the states within 0.1 eV of the edge.", "The remaining notes are on the crystal's structure and ground state.", "The gap in r²SCAN is typically 20 to 30% too narrow, by our tests."], "structure": {"cell": {"a": 10.56, "b": 9.883, "c": 5.676, "beta": 103.87}, "sites": [["K", "4e", 0, 0.1803, 0.25], ["Y", "4e", 0, 0.6093, 0.25], ["Ge", "8f", 0.2167, 0.0864, 0.7822], ["O", "8f", 0.1136, 0.4281, 0.1376], ["O", "8f", 0.1483, 0.2435, 0.7145], ["O", "8f", 0.1531, 0.0159, 0.0197]], "relaxed_in": "r²SCAN", "starting_structure": "a guess, made by putting other elements into another crystal's structure, and relaxing or resizing it with learned potentials"}, "values": {"electron_mass_mₑ": 0.49, "electron_masses_by_direction_mₑ": {"at 6° from the normal to the ab plane": 0.4, "at 6° from a": 0.51, "along b": 0.58}, "electron_density_of_states_mass_mₑ": 0.48, "effective_density_of_conduction_states_at_300_K_per_cm3": 8.4e+18, "conduction_bottom_at": "Γ", "distance_to_the_next_conduction_band_eV": 1.5, "hole_mass_mₑ": 6.0, "hole_masses_by_direction_mₑ": {"at 12° from [10−1]": 4.5, "along b": 5.5, "at 22° from [101]": 10}, "hole_density_of_states_mass_mₑ": 6.7, "effective_density_of_valence_states_at_300_K_per_cm3": 4.3e+20, "valence_top_at": "Γ", "distance_to_the_next_valence_band_eV": 0.0}, "ground_state": {"method": "r²SCAN", "program": "dft", "energy_above_hull_meV_per_atom": 0, "magnetic_order": "none"}, "run_times": {"this_property": ["r²SCAN single point with band energies, 5 runs (20 atoms, 36 k-points): from 6 s (bands at 60 k-points) to 31 s (bands at 320 k-points) on 16 vCPUs (AMD EPYC), summing to 80 s.", "BoltzTraP2, band interpolation and Boltzmann transport (20 atoms, 7 bands, 560 irreducible k-points): 6 s on 4 vCPUs (AMD EPYC).", "Together these used 22 vCPU-minutes."]}}